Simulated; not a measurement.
{"material": "P-3m1 Cs₂PtC₂(10-10) on I-42d CuGaSe₂(103)", "family": "junctions of semiconductors and insulators", "design": {"substrate": "CuGaSe2", "film": "Cs2PtC2", "fit": 1}, "method": "One abrupt interface between two stoichiometric slabs in vacuum, at 0 K, with the film strained to the substrate. Indices are on the axes of each space group's standard setting. Each crystal was relaxed beforehand in r²SCAN+rVV10 in VASP. The learned potential PET-MAD ranked its faces and endings, and with D3 chose the arrangement, and but for magnetic metals and some other magnets set the film's thinning and inner displacements and each slab's far face, which DFT holds as they are. r²SCAN+rVV10 in our DFT code (PAW, 480 eV, dipole correction) relaxed up to 6 Å on each side of the interface, and the same atoms of each slab alone, for up to three pairs of endings. The values are those of the pair with the highest work of separation less the cost of its two cuts, which is the potential's less what the bare slabs gain in DFT. Band edges are those of the unstrained bulk crystals in HSE06, plus any spin–orbit shift from r²SCAN in VASP, lined up by the atoms' potentials in each slab's middle, and followed to the interface along any field there.", "check_against_measurements": {"summary": "The valence offsets were compared with published measurements on 103 pairs, whatever face was measured, and the conduction offsets on 40, many of them derived from measured gaps. They were 0.91 and 0.93 eV off (root mean square). Half of the valence offsets were within 0.38 eV, but 19 missed by over 1 eV, and the worst by 3.9 eV. Sorted afterwards, those with a face that is said to be made neutral by a partly filled plane, or with a warning of a field, did no better than predicting no change, and those with a gap of over 6 eV were about 1.2 eV off. The work and the dipole are unchecked. About a fifth of the library was added after this comparison: most of its magnets, ordered alloys and semimetals, every crystal of over 24 atoms, and those with Pr, Nd or a noble gas.", "properties": {"valence offset": {"bar": "missed, with a mean error in a change of 0.92 eV, against a bar of 0.35 and 1.76 for predicting no change", "least_change_taken_as_resolved": "0.95 eV"}, "conduction offset": {"bar": "missed, with a mean error in a change of 0.70 eV, against a bar of 0.35 and 1.42 for predicting no change", "least_change_taken_as_resolved": "0.95 eV"}}}, "known_limit": "Our DFT code often warns that a k-mesh, which is shifted off Γ, lacks the crystal's symmetry. For 107 bulk crystals with that warning, the HSE06 gaps were within 0.1 eV of VASP's. Its effect on the slabs is untested.", "warnings": ["Nothing tests how far the two crystals would react in time, or whether this interface could be grown. Other faces, endings or oxygen contents can give very different values."], "caution": "Some of these results are doubtful; see the notes after them.", "substrate": {"formula": "CuGaSe2", "space_group": "I-42d", "lattice_lengths_A": [5.594, 5.594, 11.04], "face": "(103)", "cells_in_the_ending": 1, "outer_planes_before_relaxing": "Cu, Se at 0.4 Å, Cu at 0.8 Å, Se at 1.2 Å", "on_the_relaxed_bare_face": "each element's outermost atom lies at a depth of 0.0 Å for Se, 0.7 Å for Cu and 1.8 Å for Ga", "hse06_gap_eV": 1.36, "r2scan_rvv10_gap_without_spin_orbit_coupling_eV": 0.59, "spin_orbit_coupling_included": true, "bare_ionisation_energy_eV": 5.72, "bare_electron_affinity_eV": 4.36}, "film": {"formula": "Cs2PtC2", "space_group": "P-3m1", "lattice_lengths_A": [5.638, 5.638, 5.199], "face": "(10-10)", "cells_in_the_ending": 1, "outer_planes_before_relaxing": "Cs, PtC₂ at 1.6 Å", "on_the_relaxed_bare_face": "each element's outermost atom lies at a depth of 0.0 Å for Cs, 1.5 Å for Pt and 1.5 Å for C", "note": "The lattice lengths are the unstrained crystal's, and the bare levels the strained film's.", "hse06_gap_eV": 1.51, "r2scan_rvv10_gap_without_spin_orbit_coupling_eV": 1.31, "spin_orbit_coupling_included": true, "bare_ionisation_energy_eV": 1.71, "bare_electron_affinity_eV": 0.2}, "fit": "4 cells of Cs₂PtC₂(10-10) on 2 of CuGaSe₂(103), with [1-210] along [010], in 112.4 Å² and 228 atoms; the film is strained by −0.8% and −3.4% in the plane and +1.7% along its normal", "values": {"valence_offset_eV": 0.86, "conduction_offset_eV": 1.01, "work_of_separation_J_per_m2": 0.47, "shortest_distance_across_A": 3.35, "interface_dipole_eV": -3.15, "alignment": "staggered (type II), with the lower conduction edge in CuGaSe₂ and the higher valence edge in Cs₂PtC₂"}, "standard_errors": {"work_of_separation_J_per_m2": 0.01, "valence_offset_eV": 0.09, "conduction_offset_eV": 0.09, "interface_dipole_eV": 0.07, "shortest_distance_across_A": 0.11}, "definitions": {"valence_offset_eV": "The film's valence edge less the substrate's.", "conduction_offset_eV": "The film's conduction edge less the substrate's.", "work_of_separation_J_per_m2": "The energy to part the interface into two relaxed slabs, with the film still strained.", "shortest_distance_across_A": "The shortest distance between an atom of the substrate and one of the film.", "interface_dipole_eV": "How far joining raises the film's levels against the substrate's, from where a common vacuum level puts them.", "standard_errors": "Rough allowances for tied endings, a field in a slab, charge in r²SCAN's bands or a semimetal's gap on the k-mesh. They aren't statistical, and leave out the method's own error."}, "search": ["the learned potential PET-MAD, with D3's dispersion, relaxed 64 placings of 2 pairs of endings, and has a work of separation of 0.56 J/m² for this one", "CuGaSe₂ ends, before relaxing and in one cell of its face, in Cu, Se at 0.4 Å, Cu at 0.8 Å, Se at 1.2 Å", "Cs₂PtC₂ ends, before relaxing and in one cell of its face, in Cs, PtC₂ at 1.6 Å"], "other_endings": ["in the same DFT with CuGaSe₂ ending in Se, Ga at 0.4 Å, Se at 0.8 Å, Ga at 1.1 Å, which ranks 0.02 J/m² behind: valence offset +1.04 eV, conduction offset +1.20 eV, dipole −3.28 eV and work of separation 0.45 J/m², with a bare ionisation energy of 6.03 eV for CuGaSe₂ and Cs–Se nearest across (its joined cell's furthest atom, of Ga, moved 1.45 Å; less sure, for a field in a slab, next to no gap in the joined cell and a rearranged joined cell)", "another pair of endings ties with the first, in this ranking or in the potential's alone, so its values could have come first"], "bonding": "shortest distance across 3.35 Å (Cs–Cu, the film's atom first); contacts within 1.17 times their covalent radii and 0.7 Å of both atoms' shortest: Cs–Cu 4.4 per nm² at 3.35–4.29 Å, Cs–Se 12.5 per nm² at 3.52–4.19 Å", "structure": {"cell_A": [[5.594, 0.0, 0.0], [0.0, 20.089, 0.0], [0.0, 0.0, 64.0]], "symbols": "Se Ga Se Ga Se Cu Se Cu Se Ga Se Ga Se Cu Se Cu Se Ga Se Ga Se Cu Se Cu Se Ga Se Ga Se Cu Se Cu Se Ga Se Ga Se Cu Se Cu Se Ga Se Ga Se Cu Se Cu Se Ga Se Ga Se Cu Se Cu Se Ga Se Ga Se Cu Se Cu Se Ga Se Ga Se Cu Se Cu Se Ga Se Ga Se Cu Se Cu Se Ga Se Ga Se Cu Se Cu Se Ga Se Ga Se Cu Se Cu Se Ga Se Ga Se Cu Se Cu Se Ga Se Ga Se Cu Se Cu Se Ga Se Ga Se Cu Se Cu Se Ga Se Ga Se Cu Se Cu Cs Pt C C Cs Cs Pt C C Cs Cs Pt C C Cs Cs Pt C C Cs Cs Pt C C Cs Cs Pt C C Cs Cs Pt C C Cs Cs Pt C C Cs Cs Pt C C Cs Cs Pt C C Cs Cs Pt C C Cs Cs Pt C C Cs Cs Pt C C Cs Cs Pt C C Cs Cs Pt C C Cs Cs Pt C C Cs Cs Pt C C Cs Cs Pt C C Cs Cs Pt C C Cs Cs Pt C C Cs", "substrate_atoms": 128, "positions_from_the_learned_potential_A": [[4.05, 0.87, 7.23], [2.31, 9.26, 8.32], [1.38, 7.05, 8.07], [2.44, 5.3, 9.24], [1.38, 3.21, 8.98], [2.96, 1.29, 9.29], [4.21, 9.44, 9.8], [0.09, 7.52, 10.07], [4.31, 5.6, 10.64], [0.02, 3.53, 10.94], [4.15, 1.66, 11.35], [2.82, 9.81, 11.74], [1.39, 7.87, 12.09], [2.79, 5.95, 12.48], [1.42, 4.02, 12.89], [2.8, 2.09, 13.28], [1.4, 0.18, 13.67], [5.59, 8.28, 14.04], [4.17, 6.35, 14.43], [5.59, 4.43, 14.81], [4.2, 2.48, 15.18], [5.59, 0.57, 15.58], [1.42, 8.69, 15.97], [2.8, 6.76, 16.35], [1.4, 4.86, 16.75], [2.8, 2.91, 17.12], [1.38, 0.98, 17.5], [5.59, 9.1, 17.89], [4.2, 7.16, 18.26], [5.59, 5.25, 18.66], [4.22, 3.32, 19.04], [5.59, 1.39, 19.42], [1.4, 9.53, 19.82], [2.8, 7.58, 20.19], [1.38, 5.66, 20.58], [2.8, 3.73, 20.96], [1.4, 1.79, 21.33], [5.59, 9.92, 21.73], [4.22, 7.99, 22.11], [5.59, 6.07, 22.5], [4.2, 4.16, 22.9], [5.59, 2.21, 23.27], [4.17, 0.29, 23.65], [2.8, 8.4, 24.04], [1.4, 6.46, 24.41], [2.8, 4.55, 24.8], [1.42, 2.62, 25.19], [2.8, 0.7, 25.57], [4.2, 8.83, 25.97], [0.02, 6.89, 26.28], [4.16, 4.98, 26.73], [0.0, 3.05, 27.08], [4.23, 1.06, 27.51], [2.82, 9.23, 27.99], [1.39, 7.26, 28.27], [3.09, 5.51, 28.82], [1.43, 3.58, 28.99], [2.76, 1.6, 29.46], [4.4, 9.59, 29.84], [4.88, 7.24, 29.43], [4.11, 5.76, 31.04], [5.04, 3.7, 30.3], [3.93, 1.98, 31.51], [5.25, 1.02, 29.79], [1.26, 10.91, 7.23], [5.11, 19.31, 8.32], [4.17, 17.09, 8.07], [5.23, 15.34, 9.24], [4.18, 13.25, 8.98], [0.16, 11.33, 9.29], [1.41, 19.48, 9.8], [2.89, 17.56, 10.07], [1.51, 15.64, 10.64], [2.82, 13.57, 10.94], [1.36, 11.7, 11.35], [0.03, 19.85, 11.74], [4.19, 17.92, 12.09], [5.58, 16.0, 12.48], [4.22, 14.06, 12.89], [5.59, 12.14, 13.28], [4.2, 10.23, 13.67], [2.8, 18.33, 14.04], [1.38, 16.4, 14.43], [2.8, 14.47, 14.81], [1.4, 12.53, 15.18], [2.8, 10.62, 15.58], [4.22, 18.74, 15.97], [5.59, 16.81, 16.35], [4.2, 14.9, 16.75], [5.59, 12.96, 17.12], [4.17, 11.03, 17.5], [2.8, 19.15, 17.89], [1.4, 17.2, 18.26], [2.8, 15.29, 18.66], [1.42, 13.37, 19.04], [2.8, 11.44, 19.42], [4.2, 19.57, 19.82], [5.59, 17.63, 20.19], [4.17, 15.7, 20.58], [5.59, 13.78, 20.96], [4.2, 11.83, 21.33], [2.8, 19.97, 21.73], [1.42, 18.04, 22.11], [2.8, 16.11, 22.5], [1.4, 14.2, 22.9], [2.8, 12.26, 23.27], [1.38, 10.33, 23.65], [5.59, 18.45, 24.04], [4.2, 16.5, 24.41], [5.59, 14.6, 24.8], [4.22, 12.67, 25.19], [5.59, 10.74, 25.57], [1.4, 18.88, 25.97], [2.82, 16.93, 26.29], [1.35, 15.03, 26.74], [2.81, 13.12, 27.09], [1.42, 11.16, 27.47], [0.2, 19.06, 28.12], [4.09, 17.31, 28.32], [0.22, 15.53, 28.84], [4.17, 13.61, 29.05], [0.06, 11.7, 29.4], [1.5, 19.73, 30.15], [1.86, 17.44, 29.28], [1.29, 15.95, 31.02], [2.2, 13.89, 30.39], [1.15, 12.05, 31.5], [2.53, 10.54, 30.62], [0.04, 10.67, 56.77], [2.81, 7.68, 55.2], [2.82, 10.82, 55.12], [2.82, 9.57, 55.16], [0.01, 8.58, 53.44], [2.81, 10.84, 51.86], [5.57, 7.25, 50.2], [0.09, 10.37, 50.19], [5.47, 9.14, 50.2], [2.75, 8.65, 48.53], [0.02, 10.84, 46.9], [2.77, 7.25, 45.23], [2.88, 10.37, 45.22], [2.67, 9.14, 45.24], [5.54, 8.65, 43.57], [2.81, 10.84, 41.93], [5.57, 7.25, 40.26], [0.09, 10.37, 40.25], [5.47, 9.14, 40.27], [2.65, 8.78, 38.55], [5.13, 11.01, 36.83], [2.91, 7.5, 35.27], [2.31, 10.62, 35.3], [2.52, 9.38, 35.3], [5.45, 8.94, 33.3], [0.04, 15.69, 56.77], [2.81, 12.7, 55.2], [2.82, 15.84, 55.12], [2.82, 14.59, 55.16], [0.01, 13.6, 53.44], [2.81, 15.87, 51.86], [5.57, 12.27, 50.2], [0.09, 15.4, 50.19], [5.47, 14.16, 50.2], [2.75, 13.67, 48.53], [0.02, 15.87, 46.9], [2.77, 12.27, 45.23], [2.88, 15.4, 45.22], [2.67, 14.16, 45.24], [5.54, 13.67, 43.57], [2.81, 15.87, 41.93], [5.57, 12.27, 40.26], [0.09, 15.4, 40.25], [5.47, 14.16, 40.27], [2.57, 13.79, 38.52], [5.09, 16.06, 36.85], [2.07, 12.53, 35.33], [2.06, 15.69, 35.23], [1.95, 14.44, 35.3], [4.42, 14.19, 33.16], [0.04, 0.63, 56.77], [2.81, 17.73, 55.2], [2.82, 0.77, 55.12], [2.82, 19.61, 55.16], [0.01, 18.62, 53.44], [2.81, 0.8, 51.86], [5.57, 17.29, 50.2], [0.09, 0.33, 50.19], [5.47, 19.19, 50.2], [2.75, 18.7, 48.53], [0.02, 0.8, 46.9], [2.77, 17.29, 45.23], [2.88, 0.33, 45.22], [2.67, 19.19, 45.24], [5.54, 18.7, 43.57], [2.81, 0.8, 41.93], [5.57, 17.29, 40.26], [0.09, 0.33, 40.25], [5.47, 19.19, 40.27], [2.78, 18.81, 38.58], [0.33, 0.94, 36.88], [2.37, 17.58, 35.28], [3.15, 0.57, 35.39], [2.82, 19.44, 35.36], [5.3, 18.95, 33.2], [0.04, 5.65, 56.77], [2.81, 2.66, 55.2], [2.82, 5.8, 55.12], [2.82, 4.55, 55.16], [0.01, 3.56, 53.44], [2.81, 5.82, 51.86], [5.57, 2.22, 50.2], [0.09, 5.35, 50.19], [5.47, 4.12, 50.2], [2.75, 3.63, 48.53], [0.02, 5.82, 46.9], [2.77, 2.22, 45.23], [2.88, 5.35, 45.22], [2.67, 4.12, 45.24], [5.54, 3.63, 43.57], [2.81, 5.82, 41.93], [5.57, 2.22, 40.26], [0.09, 5.35, 40.25], [5.47, 4.12, 40.27], [2.85, 3.75, 38.56], [0.29, 5.98, 36.86], [3.43, 2.47, 35.41], [3.29, 5.62, 35.26], [3.5, 4.38, 35.35], [1.13, 3.95, 33.21]], "relaxed_positions_A": [[4.05, 0.87, 7.23], [2.31, 9.26, 8.32], [1.38, 7.05, 8.07], [2.44, 5.3, 9.24], [1.38, 3.21, 8.98], [2.96, 1.29, 9.29], [4.21, 9.44, 9.8], [0.09, 7.52, 10.07], [4.31, 5.6, 10.64], [0.02, 3.53, 10.94], [4.15, 1.66, 11.35], [2.82, 9.81, 11.74], [1.39, 7.87, 12.09], [2.79, 5.95, 12.48], [1.42, 4.02, 12.89], [2.8, 2.09, 13.28], [1.4, 0.18, 13.67], [5.59, 8.28, 14.04], [4.17, 6.35, 14.43], [5.59, 4.43, 14.81], [4.2, 2.48, 15.18], [5.59, 0.57, 15.58], [1.42, 8.69, 15.97], [2.8, 6.76, 16.35], [1.4, 4.86, 16.75], [2.8, 2.91, 17.12], [1.38, 0.98, 17.5], [5.59, 9.1, 17.89], [4.2, 7.16, 18.26], [5.59, 5.25, 18.66], [4.22, 3.32, 19.04], [5.59, 1.39, 19.42], [1.4, 9.53, 19.82], [2.8, 7.58, 20.19], [1.38, 5.66, 20.58], [2.8, 3.73, 20.96], [1.4, 1.79, 21.33], [5.59, 9.92, 21.73], [4.22, 7.99, 22.11], [5.59, 6.07, 22.5], [4.2, 4.16, 22.9], [5.59, 2.21, 23.27], [4.17, 0.29, 23.65], [2.8, 8.4, 24.04], [1.4, 6.46, 24.41], [2.8, 4.55, 24.8], [1.42, 2.62, 25.19], [2.8, 0.7, 25.57], [4.2, 8.83, 25.97], [0.04, 6.9, 26.34], [4.15, 4.97, 26.72], [-0.04, 3.04, 27.07], [4.2, 1.07, 27.51], [2.93, 9.08, 28.09], [1.3, 7.27, 28.36], [2.93, 5.4, 28.81], [1.32, 3.55, 29.01], [2.74, 1.63, 29.51], [4.36, 9.73, 29.96], [4.5, 7.29, 29.19], [3.98, 5.84, 31.01], [4.92, 3.78, 30.32], [3.89, 2.03, 31.58], [5.14, 0.98, 29.92], [1.26, 10.91, 7.23], [5.11, 19.31, 8.32], [4.17, 17.09, 8.07], [5.23, 15.34, 9.24], [4.18, 13.25, 8.98], [0.16, 11.33, 9.29], [1.41, 19.48, 9.8], [2.89, 17.56, 10.07], [1.51, 15.64, 10.64], [2.82, 13.57, 10.94], [1.36, 11.7, 11.35], [0.03, 19.85, 11.74], [4.19, 17.92, 12.09], [5.58, 16.0, 12.48], [4.22, 14.06, 12.89], [5.59, 12.14, 13.28], [4.2, 10.23, 13.67], [2.8, 18.33, 14.04], [1.38, 16.4, 14.43], [2.8, 14.47, 14.81], [1.4, 12.53, 15.18], [2.8, 10.62, 15.58], [4.22, 18.74, 15.97], [5.59, 16.81, 16.35], [4.2, 14.9, 16.75], [5.59, 12.96, 17.12], [4.17, 11.03, 17.5], [2.8, 19.15, 17.89], [1.4, 17.2, 18.26], [2.8, 15.29, 18.66], [1.42, 13.37, 19.04], [2.8, 11.44, 19.42], [4.2, 19.57, 19.82], [5.59, 17.63, 20.19], [4.17, 15.7, 20.58], [5.59, 13.78, 20.96], [4.2, 11.83, 21.33], [2.8, 19.97, 21.73], [1.42, 18.04, 22.11], [2.8, 16.11, 22.5], [1.4, 14.2, 22.9], [2.8, 12.26, 23.27], [1.38, 10.33, 23.65], [5.59, 18.45, 24.04], [4.2, 16.5, 24.41], [5.59, 14.6, 24.8], [4.22, 12.67, 25.19], [5.59, 10.74, 25.57], [1.4, 18.88, 25.97], [2.84, 16.93, 26.34], [1.35, 15.01, 26.74], [2.78, 13.08, 27.1], [1.43, 11.1, 27.51], [0.14, 19.15, 28.12], [4.11, 17.34, 28.35], [0.18, 15.49, 28.84], [4.15, 13.62, 29.03], [0.07, 11.72, 29.45], [1.46, 19.77, 30.14], [1.76, 17.43, 29.19], [1.28, 15.95, 31.0], [2.2, 13.88, 30.4], [1.06, 12.17, 31.61], [2.67, 10.84, 30.86], [0.03, 10.69, 56.71], [2.8, 7.7, 55.14], [2.81, 10.84, 55.06], [2.81, 9.59, 55.1], [-0.0, 8.6, 53.38], [2.8, 10.86, 51.8], [5.56, 7.27, 50.14], [0.08, 10.4, 50.13], [5.46, 9.16, 50.14], [2.74, 8.67, 48.47], [0.01, 10.86, 46.84], [2.76, 7.27, 45.17], [2.88, 10.4, 45.16], [2.66, 9.16, 45.18], [5.54, 8.67, 43.51], [2.8, 10.86, 41.87], [5.56, 7.27, 40.2], [0.08, 10.4, 40.19], [5.46, 9.16, 40.21], [2.67, 8.76, 38.55], [5.15, 11.0, 36.78], [2.97, 7.51, 35.28], [2.36, 10.62, 35.2], [2.62, 9.39, 35.24], [5.61, 8.79, 33.21], [0.03, 15.71, 56.71], [2.8, 12.73, 55.14], [2.81, 15.86, 55.06], [2.81, 14.61, 55.1], [-0.0, 13.62, 53.38], [2.8, 15.89, 51.8], [5.56, 12.29, 50.14], [0.08, 15.42, 50.13], [5.46, 14.18, 50.14], [2.74, 13.7, 48.47], [0.01, 15.89, 46.84], [2.76, 12.29, 45.17], [2.88, 15.42, 45.16], [2.66, 14.18, 45.18], [5.54, 13.7, 43.51], [2.8, 15.89, 41.87], [5.56, 12.29, 40.2], [0.08, 15.42, 40.19], [5.46, 14.18, 40.21], [2.57, 13.74, 38.5], [5.07, 16.07, 36.87], [2.06, 12.52, 35.23], [2.05, 15.68, 35.25], [1.93, 14.42, 35.26], [4.38, 14.37, 33.14], [0.03, 0.65, 56.71], [2.8, 17.75, 55.14], [2.81, 0.8, 55.06], [2.81, 19.63, 55.1], [-0.0, 18.65, 53.38], [2.8, 0.82, 51.8], [5.56, 17.31, 50.14], [0.08, 0.35, 50.13], [5.46, 19.21, 50.14], [2.74, 18.72, 48.47], [0.01, 0.82, 46.84], [2.76, 17.31, 45.17], [2.88, 0.35, 45.16], [2.66, 19.21, 45.18], [5.54, 18.72, 43.51], [2.8, 0.82, 41.87], [5.56, 17.31, 40.2], [0.08, 0.35, 40.19], [5.46, 19.21, 40.21], [2.74, 18.81, 38.56], [0.3, 0.94, 36.82], [2.34, 17.57, 35.27], [3.09, 0.57, 35.26], [2.76, 19.44, 35.27], [5.23, 18.89, 33.14], [0.03, 5.67, 56.71], [2.8, 2.68, 55.14], [2.81, 5.82, 55.06], [2.81, 4.57, 55.1], [-0.0, 3.58, 53.38], [2.8, 5.84, 51.8], [5.56, 2.25, 50.14], [0.08, 5.37, 50.13], [5.46, 4.14, 50.14], [2.74, 3.65, 48.47], [0.01, 5.84, 46.84], [2.76, 2.25, 45.17], [2.88, 5.37, 45.16], [2.66, 4.14, 45.18], [5.54, 3.65, 43.51], [2.8, 5.84, 41.87], [5.56, 2.25, 40.2], [0.08, 5.37, 40.19], [5.46, 4.14, 40.21], [2.83, 3.71, 38.52], [0.29, 5.98, 36.86], [3.4, 2.46, 35.3], [3.28, 5.62, 35.28], [3.47, 4.37, 35.31], [1.14, 4.11, 33.11]], "largest_force_eV_per_A": 0.045}, "notes_on_the_results": {"warnings": ["The slab of Cs₂PtC₂ carries a field, by which its levels are put 0.25 eV higher at the interface than in its middle. The values are less sure for that.", "In the slab of Cs₂PtC₂, the elements' potentials have shifted from the bulk's by amounts that differ by 0.26 eV, and their mean places its edges.", "The joined cell has next to no gap in r²SCAN, so the offsets depend on how the states there are filled.", "The joined cell has rearranged, moving an atom of Cu in CuGaSe₂ by 2.1 Å and an atom of Cs in Cs₂PtC₂ by 1.4 Å, and another search could end elsewhere."]}, "run_times": ["structure search with the learned potential PET-MAD and D3 (228 atoms): 746 s on 16 vCPUs (AMD EPYC).", "r²SCAN+rVV10 potentials and edges of a bulk crystal in our DFT code, 2 runs (5 to 8 atoms): 6 to 7 s each on 16 vCPUs (AMD EPYC).", "HSE06 band edges of a bulk crystal in our DFT code, 2 runs (5 to 8 atoms): 8 to 14 s each on 16 vCPUs (AMD EPYC).", "r²SCAN+rVV10 relaxation of a slab in our DFT code, 2 runs (228 atoms): 2,819 to 3,307 s each on 60 vCPUs (Intel Xeon).", "r²SCAN+rVV10 single point of a slab in our DFT code, 2 runs (228 atoms): 648 to 797 s each on 60 vCPUs (AMD EPYC, Intel Xeon).", "r²SCAN+rVV10 relaxation of a slab in our DFT code, 3 runs (100 to 128 atoms): 224 to 720 s each on 16 vCPUs (AMD EPYC, Intel Xeon).", "r²SCAN+rVV10 single point of a slab in our DFT code, 3 runs (100 to 128 atoms): 236 to 717 s each on 16 vCPUs (AMD EPYC, Intel Xeon)."]}